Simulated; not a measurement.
{"formula": "SrI2·2H2O", "space_group": "C2/c", "property": "effective masses", "method": {"name": "r²SCAN without spin–orbit coupling or phonons, as the bare bands' conductivity masses, averaged over each edge's carriers at 300 K", "program": "The DFT code and BoltzTraP2 26.3.1", "known_error": "In our tests against HSE06 with spin–orbit coupling, r²SCAN's mean masses were 8% off for the electrons of 12 semiconductors and 13% off for the holes of nine, which were mostly too light."}, "notes": ["A carrier's mass is the harmonic mean over directions.", "The distance to the next band is the least at one k-point, among the states within 0.1 eV of the edge.", "Spin–orbit coupling on its heavy atoms can change the masses markedly.", "Coordinates of k are in the reciprocal axes of the conventional cell.", "The remaining notes are on the crystal's structure and ground state.", "The gap in r²SCAN is typically 20 to 30% too narrow, by our tests.", "With spin–orbit coupling a gap in r²SCAN is usually too narrow, so it needn't be nearer the real one than the gap without."], "structure": {"cell": {"a": 10.782, "b": 7.404, "c": 8.304, "beta": 109.59}, "sites": [["Sr", "4e", 0, 0.0946, 0.25], ["O", "8f", 0.0092, 0.2026, 0.9461], ["H", "8f", 0.0662, 0.2793, 0.6133], ["H", "8f", 0.0851, 0.2798, 0.9557], ["I", "8f", 0.2054, 0.4738, 0.338]], "relaxed_in": "r²SCAN", "starting_structure": "a guess, made by putting other elements into another crystal's structure, and relaxing or resizing it with learned potentials"}, "values": {"electron_mass_mₑ": 0.3, "electron_masses_by_direction_mₑ": {"along b": 0.29, "across that direction": 0.3}, "electron_density_of_states_mass_mₑ": 0.29, "effective_density_of_conduction_states_at_300_K_per_cm3": 4e+18, "conduction_bottom_at": "Γ", "distance_to_the_next_conduction_band_eV": 0.9, "hole_mass_mₑ": 0.98, "hole_masses_by_direction_mₑ": {"along c": 0.39, "along b": 2.4, "normal to the bc plane": 16}, "hole_density_of_states_mass_mₑ": 2.4, "effective_density_of_valence_states_at_300_K_per_cm3": 9.3e+19, "valence_top_at": "zone-boundary point k = (1, 0, 0)", "distance_to_the_next_valence_band_eV": 0.3}, "ground_state": {"method": "r²SCAN", "program": "dft", "energy_above_hull_meV_per_atom": 3, "magnetic_order": "none"}, "run_times": {"this_property": ["r²SCAN single point with band energies, 6 runs (18 atoms, 30 k-points): from 11 s (bands at 57 k-points) to 40 s (bands at 262 k-points) on 16 vCPUs, summing to 2.3 min.", "BoltzTraP2, band interpolation and Boltzmann transport (18 atoms, 4 bands, 723 irreducible k-points): 40 s on 4 vCPUs (AMD EPYC).", "Together these used 40 vCPU-minutes."]}}